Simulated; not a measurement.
{"series": "Thermal ALD from NiCp(NO) and SiH3Cl", "what_changes": "the film or its face", "about": "These values are gathered from the members' own records, and the series may have further members that aren't given here. A pair of members is compared in the methods that have both. The methods disagree on it if two put it in opposite orders, each by more than any stated margin, and it's otherwise too close to tell if one is within that margin. Signs are counted likewise. A percentage is null where the mean size is within the margin. Agreement between methods doesn't show that they're right.", "quantities": [{"quantity": "the lowest temperature at which the precursor by itself goes on depositing its metal, or a carbide, nitride, oxide or phosphide of it, in K", "methods_and_checks": ["Our own mean-field simulations of thermal ALD on one face of the film, every 25 °C from 50 to 650 °C, with rate constants from plane-wave DFT: rev-vdW-DF2's structures and vibrations, and each functional's single points. Doses are 10 Pa of the precursor for 2 s and 100 Pa of each co-reactant for 10 s. optB88-vdW is close kin to rev-vdW-DF2, and RPBE has no dispersion, which can give a molecule a false barrier to landing. The model has only the film's own surface and buries free carbon only where a quantity says so, so it can miss the decomposition that ends a real window. It assumes that by-products never return, so that an uphill cycle can run, that a dose of Si or B limits itself, and that just one layer of a compound film can react in a cycle, and mixes freely. It also assumes that H and a co-reactant's own species don't crowd the precursor's, though in DFT's layers they do. Many windows rest on that, so a note gives rev-vdW-DF2's value with shared crowding where it differs. Each cycle has its own list of steps, whose choice can change a carbon-bearing precursor's growth hundreds of times, and decide whether there is any. A full layer can jam, since a step's products need their whole size in it, which can give a false lack of growth. Growth can be very sensitive to those sizes: making one residue 7% smaller cut one cycle's a hundredfold, and giving fragments that differ only in H their own sizes, in place of one, moved some onsets by over 200 K, in several functionals alike. Growth counts as the film's where it's near its composition, the precursor doesn't go on depositing with its residues, and no one foreign solid stays favoured, with over one atom a nm² of its foreign elements on the face, through all the doses (in unlimited growth, the precursor's) of the last cycle, or of most of the last ones where they swing. One usually is after some dose, so a real film may be impure. Growth doesn't count as self-limited where a longer dose of the precursor, or of a co-reactant with Al or Zn, was found to raise the deposit steeply, to several layers. All four functionals put every checked deposition from a halide, a carbonyl or RuO4 too far uphill, by about half of its enthalpy's mean size, so a lack of growth, or etching, may be false even where they agree. This model missed our pass mark against published processes (70% of each outcome right, and temperatures within 50 K, better than guessing their median and 75% in order). So did an earlier version, whose cases guided its changes. It ran at its own doses, on flat faces, and is fitted to no case, but wasn't built blind to any. Growth counted, self-limited or not, at any temperature that the paper tried, unless one foreign solid stayed favoured. The figures are rev-vdW-DF2's. Its new cases are too few for a pass. Of 6 processes that grew the metal, it grew it in 3, but all of those are just old cases with one more dose. In 6 that grew an oxide or a nitride, it grew no metal, but nothing else either. For 7 precursors, its temperatures of decomposition were a mean 219 K from the published ones (42% of the absolute temperature; +162 K with its sign), or 120 K (23%; +40 K) if their carbon can become graphite, against 85 K for guessing their median. Many of the published ones are only upper bounds, and one is disputed. On the old cases, which are no test of the changes, it grew the metal in 19 of the 24 that did (RPBE in 4, and rev-vdW-DF2 in 2 if every adsorbate crowds every other), and wrongly in 3 of the 11 that didn't. It was off by 78 K (16%; +58 K) in 18 lowest reported temperatures of growth, against 47 K for guessing, and by 267 K (50%; +255 K) in 8 of decomposition, or 126 K (24%; +37 K) with graphite, against 86 K. Temperatures outside 50 to 650 °C count as those ends, and without graphite 9 of the 15 precursors didn't decompose below 650 °C. Most of the processes that grew the metal burn the ligands of Ru, Rh or Ir, and none confirms the model's growth from a chloride, or of a silicide or an aluminide. The model also missed our pass mark on published processes for Co, Cu, Ni, Pt, W and four nitrides, with no silicide or aluminide among them. They were listed beforehand, but the model was then changed after runs on closely related cycles, and a few weren't calculated. In rev-vdW-DF2 it grew the metal in 13 of 15 that did (7 if every adsorbate crowds every other, and 4 in RPBE), though two of those were only a Cu precursor's own decomposition. The count stayed at 13 until more of nitrogen's steps were added, which made it 14, but that came after these results had been seen, so the gain is no test. It grew the metal in just 2 of 12 more that had been set aside as poorer tests. It grew a conducting nitride in 2 of 10 that did, and only from 450 °C. Of 28 that gave an oxide, another nitride or nothing, it wrongly grew the conductor in 11 (4 with that crowding), and nothing in 14. With O₂ or O₃ as the only co-reactant, all 12 processes of Co, Cu, Ni and W really gave oxides, but it gave the metal in 7. It was off by a mean 122 K (23% of the absolute temperature; +89 K with its sign) in 11 lowest reported temperatures of growth, most of all on the nitrides, against 79 K for guessing their median. In 11 temperatures of decomposition, many only bounds and none on Cu or Ni, it was off by 264 K (51%; +264 K), or 135 K (26%; +84 K) with graphite, against 66 K. Those figures count as 650 °C the 2 that didn't grow below that, and the 7 that didn't decompose (1 with graphite)."], "members": [{"member": "NiSi(010)", "note": "With shared crowding, 848 K. Any metal from the precursor by itself grows at this compound face's rates, though it would soon cover the face, so such growth may be false. The precursor's carbon has no sink in the model's main runs, so any that stays shuts the face, and limits the growth by assumption. A lack of deposition by the precursor alone, or a window's upper end, is therefore no sign that it's stable. In the other limit, if its carbon can also become graphite with no barrier, which may be too easy, the precursor alone still stops up to 650 °C in rev-vdW-DF2. Other residues, or fragments that don't reach bare C, can still shut the face, so that is no sign of stability either.", "rev-vdW-DF2": 823.0, "r²SCAN+rVV10": 873.0, "optB88-vdW": 823.0, "RPBE": 823.0}, {"member": "NiSi(111)", "note": "No temperature can be given in rev-vdW-DF2, r²SCAN+rVV10, optB88-vdW and RPBE. With shared crowding, 823 K. The precursor's carbon has no sink in the model's main runs, so any that stays shuts the face, and limits the growth by assumption. A lack of deposition by the precursor alone, or a window's upper end, is therefore no sign that it's stable. In the other limit, if its carbon can also become graphite with no barrier, which may be too easy, the precursor alone still stops up to 650 °C in rev-vdW-DF2. Other residues, or fragments that don't reach bare C, can still shut the face, so that is no sign of stability either. Near or below the simulated amounts of N* and O*, DFT's layers rebuild the face or react, so their saturation is unsure, and a real face may go on reacting."}, {"member": "NiSi₂(111)", "note": "No temperature can be given in r²SCAN+rVV10, optB88-vdW and RPBE. Any metal from the precursor by itself grows at this compound face's rates, though it would soon cover the face, so such growth may be false. The precursor's carbon has no sink in the model's main runs, so any that stays shuts the face, and limits the growth by assumption. A lack of deposition by the precursor alone, or a window's upper end, is therefore no sign that it's stable. In the other limit, if its carbon can also become graphite with no barrier, which may be too easy, the precursor alone still stops up to 650 °C in rev-vdW-DF2. Other residues, or fragments that don't reach bare C, can still shut the face, so that is no sign of stability either. Near or below the simulated amounts of N* and O*, DFT's layers rebuild the face or react, so their saturation is unsure, and a real face may go on reacting.", "rev-vdW-DF2": 923.0}, {"member": "δ-Ni₂Si(100)", "note": "No temperature can be given in rev-vdW-DF2, r²SCAN+rVV10, optB88-vdW and RPBE. With shared crowding, 798 K. As the precursor lands, a ligand already lets go of much of its hold on the metal, so its binding includes that, and its first barriers aren't those of the whole molecule. Whether a search finds such a form is partly chance, and can make similar precursors' binding differ by over 2 eV. The precursor's carbon has no sink in the model's main runs, so any that stays shuts the face, and limits the growth by assumption. A lack of deposition by the precursor alone, or a window's upper end, is therefore no sign that it's stable. In the other limit, if its carbon can also become graphite with no barrier, which may be too easy, the precursor alone first goes on depositing at 475 °C in rev-vdW-DF2. Only bare C atoms and chains become graphite, so any other fragments can jam the face, and delay that by over 100 K."}]}, {"quantity": "the lowest temperature at which one dose of the precursor by itself leaves a C atom a nm² in broken ligands, in K", "methods_and_checks": ["Our own mean-field simulations of thermal ALD on one face of the film, every 25 °C from 50 to 650 °C, with rate constants from plane-wave DFT: rev-vdW-DF2's structures and vibrations, and each functional's single points. Doses are 10 Pa of the precursor for 2 s and 100 Pa of each co-reactant for 10 s. optB88-vdW is close kin to rev-vdW-DF2, and RPBE has no dispersion, which can give a molecule a false barrier to landing. The model has only the film's own surface and buries free carbon only where a quantity says so, so it can miss the decomposition that ends a real window. It assumes that by-products never return, so that an uphill cycle can run, that a dose of Si or B limits itself, and that just one layer of a compound film can react in a cycle, and mixes freely. It also assumes that H and a co-reactant's own species don't crowd the precursor's, though in DFT's layers they do. Many windows rest on that, so a note gives rev-vdW-DF2's value with shared crowding where it differs. Each cycle has its own list of steps, whose choice can change a carbon-bearing precursor's growth hundreds of times, and decide whether there is any. A full layer can jam, since a step's products need their whole size in it, which can give a false lack of growth. Growth can be very sensitive to those sizes: making one residue 7% smaller cut one cycle's a hundredfold, and giving fragments that differ only in H their own sizes, in place of one, moved some onsets by over 200 K, in several functionals alike. Growth counts as the film's where it's near its composition, the precursor doesn't go on depositing with its residues, and no one foreign solid stays favoured, with over one atom a nm² of its foreign elements on the face, through all the doses (in unlimited growth, the precursor's) of the last cycle, or of most of the last ones where they swing. One usually is after some dose, so a real film may be impure. Growth doesn't count as self-limited where a longer dose of the precursor, or of a co-reactant with Al or Zn, was found to raise the deposit steeply, to several layers. All four functionals put every checked deposition from a halide, a carbonyl or RuO4 too far uphill, by about half of its enthalpy's mean size, so a lack of growth, or etching, may be false even where they agree. This model missed our pass mark against published processes (70% of each outcome right, and temperatures within 50 K, better than guessing their median and 75% in order). So did an earlier version, whose cases guided its changes. It ran at its own doses, on flat faces, and is fitted to no case, but wasn't built blind to any. Growth counted, self-limited or not, at any temperature that the paper tried, unless one foreign solid stayed favoured. The figures are rev-vdW-DF2's. Its new cases are too few for a pass. Of 6 processes that grew the metal, it grew it in 3, but all of those are just old cases with one more dose. In 6 that grew an oxide or a nitride, it grew no metal, but nothing else either. For 7 precursors, its temperatures of decomposition were a mean 219 K from the published ones (42% of the absolute temperature; +162 K with its sign), or 120 K (23%; +40 K) if their carbon can become graphite, against 85 K for guessing their median. Many of the published ones are only upper bounds, and one is disputed. On the old cases, which are no test of the changes, it grew the metal in 19 of the 24 that did (RPBE in 4, and rev-vdW-DF2 in 2 if every adsorbate crowds every other), and wrongly in 3 of the 11 that didn't. It was off by 78 K (16%; +58 K) in 18 lowest reported temperatures of growth, against 47 K for guessing, and by 267 K (50%; +255 K) in 8 of decomposition, or 126 K (24%; +37 K) with graphite, against 86 K. Temperatures outside 50 to 650 °C count as those ends, and without graphite 9 of the 15 precursors didn't decompose below 650 °C. Most of the processes that grew the metal burn the ligands of Ru, Rh or Ir, and none confirms the model's growth from a chloride, or of a silicide or an aluminide. The model also missed our pass mark on published processes for Co, Cu, Ni, Pt, W and four nitrides, with no silicide or aluminide among them. They were listed beforehand, but the model was then changed after runs on closely related cycles, and a few weren't calculated. In rev-vdW-DF2 it grew the metal in 13 of 15 that did (7 if every adsorbate crowds every other, and 4 in RPBE), though two of those were only a Cu precursor's own decomposition. The count stayed at 13 until more of nitrogen's steps were added, which made it 14, but that came after these results had been seen, so the gain is no test. It grew the metal in just 2 of 12 more that had been set aside as poorer tests. It grew a conducting nitride in 2 of 10 that did, and only from 450 °C. Of 28 that gave an oxide, another nitride or nothing, it wrongly grew the conductor in 11 (4 with that crowding), and nothing in 14. With O₂ or O₃ as the only co-reactant, all 12 processes of Co, Cu, Ni and W really gave oxides, but it gave the metal in 7. It was off by a mean 122 K (23% of the absolute temperature; +89 K with its sign) in 11 lowest reported temperatures of growth, most of all on the nitrides, against 79 K for guessing their median. In 11 temperatures of decomposition, many only bounds and none on Cu or Ni, it was off by 264 K (51%; +264 K), or 135 K (26%; +84 K) with graphite, against 66 K. Those figures count as 650 °C the 2 that didn't grow below that, and the 7 that didn't decompose (1 with graphite)."], "members": [{"member": "NiSi(010)", "note": "Perhaps lower in rev-vdW-DF2, r²SCAN+rVV10, optB88-vdW and RPBE. With shared crowding, 498 K. Any metal from the precursor by itself grows at this compound face's rates, though it would soon cover the face, so such growth may be false. The precursor's carbon has no sink in the model's main runs, so any that stays shuts the face, and limits the growth by assumption. A lack of deposition by the precursor alone, or a window's upper end, is therefore no sign that it's stable. In the other limit, if its carbon can also become graphite with no barrier, which may be too easy, the precursor alone still stops up to 650 °C in rev-vdW-DF2. Other residues, or fragments that don't reach bare C, can still shut the face, so that is no sign of stability either.", "rev-vdW-DF2": 323.0, "r²SCAN+rVV10": 323.0, "optB88-vdW": 323.0, "RPBE": 323.0}, {"member": "NiSi(111)", "note": "With shared crowding, 548 K. The precursor's carbon has no sink in the model's main runs, so any that stays shuts the face, and limits the growth by assumption. A lack of deposition by the precursor alone, or a window's upper end, is therefore no sign that it's stable. In the other limit, if its carbon can also become graphite with no barrier, which may be too easy, the precursor alone still stops up to 650 °C in rev-vdW-DF2. Other residues, or fragments that don't reach bare C, can still shut the face, so that is no sign of stability either. Near or below the simulated amounts of N* and O*, DFT's layers rebuild the face or react, so their saturation is unsure, and a real face may go on reacting.", "rev-vdW-DF2": 373.0, "r²SCAN+rVV10": 373.0, "optB88-vdW": 373.0, "RPBE": 448.0}, {"member": "NiSi₂(111)", "note": "Perhaps lower in rev-vdW-DF2, r²SCAN+rVV10 and optB88-vdW. With shared crowding, 498 K. Any metal from the precursor by itself grows at this compound face's rates, though it would soon cover the face, so such growth may be false. The precursor's carbon has no sink in the model's main runs, so any that stays shuts the face, and limits the growth by assumption. A lack of deposition by the precursor alone, or a window's upper end, is therefore no sign that it's stable. In the other limit, if its carbon can also become graphite with no barrier, which may be too easy, the precursor alone still stops up to 650 °C in rev-vdW-DF2. Other residues, or fragments that don't reach bare C, can still shut the face, so that is no sign of stability either. Near or below the simulated amounts of N* and O*, DFT's layers rebuild the face or react, so their saturation is unsure, and a real face may go on reacting.", "rev-vdW-DF2": 323.0, "r²SCAN+rVV10": 323.0, "optB88-vdW": 323.0, "RPBE": 548.0}, {"member": "δ-Ni₂Si(100)", "note": "With shared crowding, 473 K. As the precursor lands, a ligand already lets go of much of its hold on the metal, so its binding includes that, and its first barriers aren't those of the whole molecule. Whether a search finds such a form is partly chance, and can make similar precursors' binding differ by over 2 eV. The precursor's carbon has no sink in the model's main runs, so any that stays shuts the face, and limits the growth by assumption. A lack of deposition by the precursor alone, or a window's upper end, is therefore no sign that it's stable. In the other limit, if its carbon can also become graphite with no barrier, which may be too easy, the precursor alone first goes on depositing at 475 °C in rev-vdW-DF2. Only bare C atoms and chains become graphite, so any other fragments can jam the face, and delay that by over 100 K.", "rev-vdW-DF2": 398.0, "r²SCAN+rVV10": 423.0, "optB88-vdW": 373.0, "RPBE": 373.0}], "agreement": {"margin": 25.0, "all methods but RPBE": {"on_each_member's_sign": {"agree": 4, "disagree": 0}, "on_each_pair's_order": {"agree": 4, "disagree": 0, "too_close_to_tell": 2}}, "all methods": {"on_each_member's_sign": {"agree": 4, "disagree": 0}, "on_each_pair's_order": {"agree": 2, "disagree": 3, "too_close_to_tell": 1}}, "r²SCAN+rVV10 against rev-vdW-DF2": {"on_each_member's_sign": {"agree": 4, "disagree": 0}, "on_each_pair's_order": {"agree": 4, "disagree": 0, "too_close_to_tell": 2}, "mean_difference": 6.25, "mean_absolute_difference_as_percent_of_the_mean_size": 1.8, "mean_absolute_difference_in_changes_between_members_as_percent_of_their_mean_size": 27.3}, "optB88-vdW against rev-vdW-DF2": {"on_each_member's_sign": {"agree": 4, "disagree": 0}, "on_each_pair's_order": {"agree": 4, "disagree": 0, "too_close_to_tell": 2}, "mean_difference": -6.25, "mean_absolute_difference_as_percent_of_the_mean_size": 1.8, "mean_absolute_difference_in_changes_between_members_as_percent_of_their_mean_size": 27.3}, "RPBE against rev-vdW-DF2": {"on_each_member's_sign": {"agree": 4, "disagree": 0}, "on_each_pair's_order": {"agree": 2, "disagree": 2, "too_close_to_tell": 2}, "mean_difference": 68.8, "mean_absolute_difference_as_percent_of_the_mean_size": 22.9, "mean_absolute_difference_in_changes_between_members_as_percent_of_their_mean_size": 300.0}}}, {"quantity": "the lowest temperature at which the precursor by itself goes on depositing if its carbon can also become graphite with no barrier, in K", "methods_and_checks": ["Our own mean-field simulations of thermal ALD on one face of the film, every 25 °C from 50 to 650 °C, with rate constants from plane-wave DFT: rev-vdW-DF2's structures and vibrations, and each functional's single points. Doses are 10 Pa of the precursor for 2 s and 100 Pa of each co-reactant for 10 s. optB88-vdW is close kin to rev-vdW-DF2, and RPBE has no dispersion, which can give a molecule a false barrier to landing. The model has only the film's own surface and buries free carbon only where a quantity says so, so it can miss the decomposition that ends a real window. It assumes that by-products never return, so that an uphill cycle can run, that a dose of Si or B limits itself, and that just one layer of a compound film can react in a cycle, and mixes freely. It also assumes that H and a co-reactant's own species don't crowd the precursor's, though in DFT's layers they do. Many windows rest on that, so a note gives rev-vdW-DF2's value with shared crowding where it differs. Each cycle has its own list of steps, whose choice can change a carbon-bearing precursor's growth hundreds of times, and decide whether there is any. A full layer can jam, since a step's products need their whole size in it, which can give a false lack of growth. Growth can be very sensitive to those sizes: making one residue 7% smaller cut one cycle's a hundredfold, and giving fragments that differ only in H their own sizes, in place of one, moved some onsets by over 200 K, in several functionals alike. Growth counts as the film's where it's near its composition, the precursor doesn't go on depositing with its residues, and no one foreign solid stays favoured, with over one atom a nm² of its foreign elements on the face, through all the doses (in unlimited growth, the precursor's) of the last cycle, or of most of the last ones where they swing. One usually is after some dose, so a real film may be impure. Growth doesn't count as self-limited where a longer dose of the precursor, or of a co-reactant with Al or Zn, was found to raise the deposit steeply, to several layers. All four functionals put every checked deposition from a halide, a carbonyl or RuO4 too far uphill, by about half of its enthalpy's mean size, so a lack of growth, or etching, may be false even where they agree. This model missed our pass mark against published processes (70% of each outcome right, and temperatures within 50 K, better than guessing their median and 75% in order). So did an earlier version, whose cases guided its changes. It ran at its own doses, on flat faces, and is fitted to no case, but wasn't built blind to any. Growth counted, self-limited or not, at any temperature that the paper tried, unless one foreign solid stayed favoured. The figures are rev-vdW-DF2's. Its new cases are too few for a pass. Of 6 processes that grew the metal, it grew it in 3, but all of those are just old cases with one more dose. In 6 that grew an oxide or a nitride, it grew no metal, but nothing else either. For 7 precursors, its temperatures of decomposition were a mean 219 K from the published ones (42% of the absolute temperature; +162 K with its sign), or 120 K (23%; +40 K) if their carbon can become graphite, against 85 K for guessing their median. Many of the published ones are only upper bounds, and one is disputed. On the old cases, which are no test of the changes, it grew the metal in 19 of the 24 that did (RPBE in 4, and rev-vdW-DF2 in 2 if every adsorbate crowds every other), and wrongly in 3 of the 11 that didn't. It was off by 78 K (16%; +58 K) in 18 lowest reported temperatures of growth, against 47 K for guessing, and by 267 K (50%; +255 K) in 8 of decomposition, or 126 K (24%; +37 K) with graphite, against 86 K. Temperatures outside 50 to 650 °C count as those ends, and without graphite 9 of the 15 precursors didn't decompose below 650 °C. Most of the processes that grew the metal burn the ligands of Ru, Rh or Ir, and none confirms the model's growth from a chloride, or of a silicide or an aluminide. The model also missed our pass mark on published processes for Co, Cu, Ni, Pt, W and four nitrides, with no silicide or aluminide among them. They were listed beforehand, but the model was then changed after runs on closely related cycles, and a few weren't calculated. In rev-vdW-DF2 it grew the metal in 13 of 15 that did (7 if every adsorbate crowds every other, and 4 in RPBE), though two of those were only a Cu precursor's own decomposition. The count stayed at 13 until more of nitrogen's steps were added, which made it 14, but that came after these results had been seen, so the gain is no test. It grew the metal in just 2 of 12 more that had been set aside as poorer tests. It grew a conducting nitride in 2 of 10 that did, and only from 450 °C. Of 28 that gave an oxide, another nitride or nothing, it wrongly grew the conductor in 11 (4 with that crowding), and nothing in 14. With O₂ or O₃ as the only co-reactant, all 12 processes of Co, Cu, Ni and W really gave oxides, but it gave the metal in 7. It was off by a mean 122 K (23% of the absolute temperature; +89 K with its sign) in 11 lowest reported temperatures of growth, most of all on the nitrides, against 79 K for guessing their median. In 11 temperatures of decomposition, many only bounds and none on Cu or Ni, it was off by 264 K (51%; +264 K), or 135 K (26%; +84 K) with graphite, against 66 K. Those figures count as 650 °C the 2 that didn't grow below that, and the 7 that didn't decompose (1 with graphite)."], "members": [{"member": "NiSi(010)", "note": "No temperature can be given in rev-vdW-DF2, r²SCAN+rVV10, optB88-vdW and RPBE. Any metal from the precursor by itself grows at this compound face's rates, though it would soon cover the face, so such growth may be false. The precursor's carbon has no sink in the model's main runs, so any that stays shuts the face, and limits the growth by assumption. A lack of deposition by the precursor alone, or a window's upper end, is therefore no sign that it's stable. In the other limit, if its carbon can also become graphite with no barrier, which may be too easy, the precursor alone still stops up to 650 °C in rev-vdW-DF2. Other residues, or fragments that don't reach bare C, can still shut the face, so that is no sign of stability either."}, {"member": "NiSi(111)", "note": "No temperature can be given in rev-vdW-DF2, r²SCAN+rVV10, optB88-vdW and RPBE. With shared crowding, 798 K. The precursor's carbon has no sink in the model's main runs, so any that stays shuts the face, and limits the growth by assumption. A lack of deposition by the precursor alone, or a window's upper end, is therefore no sign that it's stable. In the other limit, if its carbon can also become graphite with no barrier, which may be too easy, the precursor alone still stops up to 650 °C in rev-vdW-DF2. Other residues, or fragments that don't reach bare C, can still shut the face, so that is no sign of stability either. Near or below the simulated amounts of N* and O*, DFT's layers rebuild the face or react, so their saturation is unsure, and a real face may go on reacting."}, {"member": "NiSi₂(111)", "note": "No temperature can be given in rev-vdW-DF2, optB88-vdW and RPBE. With shared crowding, 898 K. Any metal from the precursor by itself grows at this compound face's rates, though it would soon cover the face, so such growth may be false. The precursor's carbon has no sink in the model's main runs, so any that stays shuts the face, and limits the growth by assumption. A lack of deposition by the precursor alone, or a window's upper end, is therefore no sign that it's stable. In the other limit, if its carbon can also become graphite with no barrier, which may be too easy, the precursor alone still stops up to 650 °C in rev-vdW-DF2. Other residues, or fragments that don't reach bare C, can still shut the face, so that is no sign of stability either. Near or below the simulated amounts of N* and O*, DFT's layers rebuild the face or react, so their saturation is unsure, and a real face may go on reacting.", "r²SCAN+rVV10": 923.0}, {"member": "δ-Ni₂Si(100)", "note": "With shared crowding, 723 K. As the precursor lands, a ligand already lets go of much of its hold on the metal, so its binding includes that, and its first barriers aren't those of the whole molecule. Whether a search finds such a form is partly chance, and can make similar precursors' binding differ by over 2 eV. The precursor's carbon has no sink in the model's main runs, so any that stays shuts the face, and limits the growth by assumption. A lack of deposition by the precursor alone, or a window's upper end, is therefore no sign that it's stable. In the other limit, if its carbon can also become graphite with no barrier, which may be too easy, the precursor alone first goes on depositing at 475 °C in rev-vdW-DF2. Only bare C atoms and chains become graphite, so any other fragments can jam the face, and delay that by over 100 K.", "rev-vdW-DF2": 748.0, "r²SCAN+rVV10": 748.0, "optB88-vdW": 748.0, "RPBE": 698.0}]}, {"quantity": "the width of the film's window of self-limited growth up to 400 °C, in K (25 for each temperature in it)", "methods_and_checks": ["Our own mean-field simulations of thermal ALD on one face of the film, every 25 °C from 50 to 650 °C, with rate constants from plane-wave DFT: rev-vdW-DF2's structures and vibrations, and each functional's single points. Doses are 10 Pa of the precursor for 2 s and 100 Pa of each co-reactant for 10 s. optB88-vdW is close kin to rev-vdW-DF2, and RPBE has no dispersion, which can give a molecule a false barrier to landing. The model has only the film's own surface and buries free carbon only where a quantity says so, so it can miss the decomposition that ends a real window. It assumes that by-products never return, so that an uphill cycle can run, that a dose of Si or B limits itself, and that just one layer of a compound film can react in a cycle, and mixes freely. It also assumes that H and a co-reactant's own species don't crowd the precursor's, though in DFT's layers they do. Many windows rest on that, so a note gives rev-vdW-DF2's value with shared crowding where it differs. Each cycle has its own list of steps, whose choice can change a carbon-bearing precursor's growth hundreds of times, and decide whether there is any. A full layer can jam, since a step's products need their whole size in it, which can give a false lack of growth. Growth can be very sensitive to those sizes: making one residue 7% smaller cut one cycle's a hundredfold, and giving fragments that differ only in H their own sizes, in place of one, moved some onsets by over 200 K, in several functionals alike. Growth counts as the film's where it's near its composition, the precursor doesn't go on depositing with its residues, and no one foreign solid stays favoured, with over one atom a nm² of its foreign elements on the face, through all the doses (in unlimited growth, the precursor's) of the last cycle, or of most of the last ones where they swing. One usually is after some dose, so a real film may be impure. Growth doesn't count as self-limited where a longer dose of the precursor, or of a co-reactant with Al or Zn, was found to raise the deposit steeply, to several layers. All four functionals put every checked deposition from a halide, a carbonyl or RuO4 too far uphill, by about half of its enthalpy's mean size, so a lack of growth, or etching, may be false even where they agree. This model missed our pass mark against published processes (70% of each outcome right, and temperatures within 50 K, better than guessing their median and 75% in order). So did an earlier version, whose cases guided its changes. It ran at its own doses, on flat faces, and is fitted to no case, but wasn't built blind to any. Growth counted, self-limited or not, at any temperature that the paper tried, unless one foreign solid stayed favoured. The figures are rev-vdW-DF2's. Its new cases are too few for a pass. Of 6 processes that grew the metal, it grew it in 3, but all of those are just old cases with one more dose. In 6 that grew an oxide or a nitride, it grew no metal, but nothing else either. For 7 precursors, its temperatures of decomposition were a mean 219 K from the published ones (42% of the absolute temperature; +162 K with its sign), or 120 K (23%; +40 K) if their carbon can become graphite, against 85 K for guessing their median. Many of the published ones are only upper bounds, and one is disputed. On the old cases, which are no test of the changes, it grew the metal in 19 of the 24 that did (RPBE in 4, and rev-vdW-DF2 in 2 if every adsorbate crowds every other), and wrongly in 3 of the 11 that didn't. It was off by 78 K (16%; +58 K) in 18 lowest reported temperatures of growth, against 47 K for guessing, and by 267 K (50%; +255 K) in 8 of decomposition, or 126 K (24%; +37 K) with graphite, against 86 K. Temperatures outside 50 to 650 °C count as those ends, and without graphite 9 of the 15 precursors didn't decompose below 650 °C. Most of the processes that grew the metal burn the ligands of Ru, Rh or Ir, and none confirms the model's growth from a chloride, or of a silicide or an aluminide. The model also missed our pass mark on published processes for Co, Cu, Ni, Pt, W and four nitrides, with no silicide or aluminide among them. They were listed beforehand, but the model was then changed after runs on closely related cycles, and a few weren't calculated. In rev-vdW-DF2 it grew the metal in 13 of 15 that did (7 if every adsorbate crowds every other, and 4 in RPBE), though two of those were only a Cu precursor's own decomposition. The count stayed at 13 until more of nitrogen's steps were added, which made it 14, but that came after these results had been seen, so the gain is no test. It grew the metal in just 2 of 12 more that had been set aside as poorer tests. It grew a conducting nitride in 2 of 10 that did, and only from 450 °C. Of 28 that gave an oxide, another nitride or nothing, it wrongly grew the conductor in 11 (4 with that crowding), and nothing in 14. With O₂ or O₃ as the only co-reactant, all 12 processes of Co, Cu, Ni and W really gave oxides, but it gave the metal in 7. It was off by a mean 122 K (23% of the absolute temperature; +89 K with its sign) in 11 lowest reported temperatures of growth, most of all on the nitrides, against 79 K for guessing their median. In 11 temperatures of decomposition, many only bounds and none on Cu or Ni, it was off by 264 K (51%; +264 K), or 135 K (26%; +84 K) with graphite, against 66 K. Those figures count as 650 °C the 2 that didn't grow below that, and the 7 that didn't decompose (1 with graphite)."], "members": [{"member": "NiSi(010)", "note": "Any metal from the precursor by itself grows at this compound face's rates, though it would soon cover the face, so such growth may be false. The precursor's carbon has no sink in the model's main runs, so any that stays shuts the face, and limits the growth by assumption. A lack of deposition by the precursor alone, or a window's upper end, is therefore no sign that it's stable. In the other limit, if its carbon can also become graphite with no barrier, which may be too easy, the precursor alone still stops up to 650 °C in rev-vdW-DF2. Other residues, or fragments that don't reach bare C, can still shut the face, so that is no sign of stability either.", "rev-vdW-DF2": 0.0, "r²SCAN+rVV10": 0.0, "optB88-vdW": 0.0, "RPBE": 0.0}, {"member": "NiSi(111)", "note": "The precursor's carbon has no sink in the model's main runs, so any that stays shuts the face, and limits the growth by assumption. A lack of deposition by the precursor alone, or a window's upper end, is therefore no sign that it's stable. In the other limit, if its carbon can also become graphite with no barrier, which may be too easy, the precursor alone still stops up to 650 °C in rev-vdW-DF2. Other residues, or fragments that don't reach bare C, can still shut the face, so that is no sign of stability either. Near or below the simulated amounts of N* and O*, DFT's layers rebuild the face or react, so their saturation is unsure, and a real face may go on reacting.", "rev-vdW-DF2": 0.0, "r²SCAN+rVV10": 0.0, "optB88-vdW": 0.0, "RPBE": 0.0}, {"member": "NiSi₂(111)", "note": "Any metal from the precursor by itself grows at this compound face's rates, though it would soon cover the face, so such growth may be false. The precursor's carbon has no sink in the model's main runs, so any that stays shuts the face, and limits the growth by assumption. A lack of deposition by the precursor alone, or a window's upper end, is therefore no sign that it's stable. In the other limit, if its carbon can also become graphite with no barrier, which may be too easy, the precursor alone still stops up to 650 °C in rev-vdW-DF2. Other residues, or fragments that don't reach bare C, can still shut the face, so that is no sign of stability either. Near or below the simulated amounts of N* and O*, DFT's layers rebuild the face or react, so their saturation is unsure, and a real face may go on reacting.", "rev-vdW-DF2": 0.0, "r²SCAN+rVV10": 0.0, "optB88-vdW": 0.0, "RPBE": 0.0}, {"member": "δ-Ni₂Si(100)", "note": "As the precursor lands, a ligand already lets go of much of its hold on the metal, so its binding includes that, and its first barriers aren't those of the whole molecule. Whether a search finds such a form is partly chance, and can make similar precursors' binding differ by over 2 eV. The precursor's carbon has no sink in the model's main runs, so any that stays shuts the face, and limits the growth by assumption. A lack of deposition by the precursor alone, or a window's upper end, is therefore no sign that it's stable. In the other limit, if its carbon can also become graphite with no barrier, which may be too easy, the precursor alone first goes on depositing at 475 °C in rev-vdW-DF2. Only bare C atoms and chains become graphite, so any other fragments can jam the face, and delay that by over 100 K. Near or below the simulated amounts of Si* and SiCl*, DFT's layers rebuild the face or react, so their saturation is unsure, and a real face may go on reacting.", "rev-vdW-DF2": 0.0, "r²SCAN+rVV10": 0.0, "optB88-vdW": 0.0, "RPBE": 0.0}], "agreement": {"margin": 25.0, "all methods but RPBE": {"on_each_member's_sign": {"agree": 0, "disagree": 0, "too_close_to_tell": 4}, "on_each_pair's_order": {"agree": 0, "disagree": 0, "too_close_to_tell": 6}}, "all methods": {"on_each_member's_sign": {"agree": 0, "disagree": 0, "too_close_to_tell": 4}, "on_each_pair's_order": {"agree": 0, "disagree": 0, "too_close_to_tell": 6}}, "r²SCAN+rVV10 against rev-vdW-DF2": {"on_each_member's_sign": {"agree": 0, "disagree": 0, "too_close_to_tell": 4}, "on_each_pair's_order": {"agree": 0, "disagree": 0, "too_close_to_tell": 6}, "mean_difference": 0.0, "mean_absolute_difference_as_percent_of_the_mean_size": null, "mean_absolute_difference_in_changes_between_members_as_percent_of_their_mean_size": null}, "optB88-vdW against rev-vdW-DF2": {"on_each_member's_sign": {"agree": 0, "disagree": 0, "too_close_to_tell": 4}, "on_each_pair's_order": {"agree": 0, "disagree": 0, "too_close_to_tell": 6}, "mean_difference": 0.0, "mean_absolute_difference_as_percent_of_the_mean_size": null, "mean_absolute_difference_in_changes_between_members_as_percent_of_their_mean_size": null}, "RPBE against rev-vdW-DF2": {"on_each_member's_sign": {"agree": 0, "disagree": 0, "too_close_to_tell": 4}, "on_each_pair's_order": {"agree": 0, "disagree": 0, "too_close_to_tell": 6}, "mean_difference": 0.0, "mean_absolute_difference_as_percent_of_the_mean_size": null, "mean_absolute_difference_in_changes_between_members_as_percent_of_their_mean_size": null}}}]}